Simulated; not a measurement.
{"material": "Pnma Sr₂Si(100) on I-42m Zr₃GeO₈(001)", "family": "junctions of semiconductors and insulators", "design": {"substrate": "Zr3GeO8", "film": "Sr2Si", "fit": 1}, "method": "One abrupt interface between two stoichiometric slabs in vacuum, at 0 K, with the film strained to the substrate. Indices are on the axes of each space group's standard setting. Each crystal was relaxed beforehand in r²SCAN+rVV10 in VASP. The learned potential PET-MAD ranked its faces and endings, and with D3 chose the arrangement, and but for magnetic metals and some other magnets set the film's thinning and inner displacements and each slab's far face, which DFT holds as they are. r²SCAN+rVV10 in our DFT code (PAW, 480 eV, dipole correction) relaxed up to 6 Å on each side of the interface, and the same atoms of each slab alone, for up to three pairs of endings. The values are those of the pair with the highest work of separation less the cost of its two cuts, which is the potential's less what the bare slabs gain in DFT. Band edges are those of the unstrained bulk crystals in HSE06, plus any spin–orbit shift from r²SCAN in VASP, lined up by the atoms' potentials in each slab's middle, and followed to the interface along any field there.", "check_against_measurements": {"summary": "The valence offsets were compared with published measurements on 103 pairs, whatever face was measured, and the conduction offsets on 40, many of them derived from measured gaps. They were 0.91 and 0.93 eV off (root mean square). Half of the valence offsets were within 0.38 eV, but 19 missed by over 1 eV, and the worst by 3.9 eV. Sorted afterwards, those with a face that is said to be made neutral by a partly filled plane, or with a warning of a field, did no better than predicting no change, and those with a gap of over 6 eV were about 1.2 eV off. The work and the dipole are unchecked. About a fifth of the library was added after this comparison: most of its magnets, ordered alloys and semimetals, every crystal of over 24 atoms, and those with Pr, Nd or a noble gas.", "properties": {"valence offset": {"bar": "missed, with a mean error in a change of 0.92 eV, against a bar of 0.35 and 1.76 for predicting no change", "least_change_taken_as_resolved": "0.95 eV"}, "conduction offset": {"bar": "missed, with a mean error in a change of 0.70 eV, against a bar of 0.35 and 1.42 for predicting no change", "least_change_taken_as_resolved": "0.95 eV"}}}, "known_limit": "Our DFT code often warns that a k-mesh, which is shifted off Γ, lacks the crystal's symmetry. For 107 bulk crystals with that warning, the HSE06 gaps were within 0.1 eV of VASP's. Its effect on the slabs is untested.", "warnings": ["Nothing tests how far the two crystals would react in time, or whether this interface could be grown. Other faces, endings or oxygen contents can give very different values."], "substrate": {"formula": "Zr3GeO8", "space_group": "I-42m", "lattice_lengths_A": [5.009, 5.009, 10.454], "face": "(001)", "cells_in_the_ending": 1, "outer_planes_before_relaxing": "O₂, Zr₂ at 1.0 Å, O₂ at 1.9 Å, O₂ at 2.6 Å", "on_the_relaxed_bare_face": "each element's outermost atom lies at a depth of 0.0 Å for O, 0.9 Å for Zr and 3.6 Å for Ge", "hse06_gap_eV": 5.72, "r2scan_rvv10_gap_without_spin_orbit_coupling_eV": 4.58, "spin_orbit_coupling_included": true, "bare_ionisation_energy_eV": 8.82, "bare_electron_affinity_eV": 3.11}, "film": {"formula": "Sr2Si", "space_group": "Pnma", "lattice_lengths_A": [8.091, 5.12, 9.56], "face": "(100)", "cells_in_the_ending": 1, "outer_planes_before_relaxing": "Sr, Sr at 1.1 Å, Si₂ at 1.9 Å, Sr at 2.7 Å", "on_the_relaxed_bare_face": "each element's outermost atom lies at a depth of 0.0 Å for Sr and 1.3 Å for Si", "note": "The lattice lengths are the unstrained crystal's, and the bare levels the strained film's.", "hse06_gap_eV": 0.79, "r2scan_rvv10_gap_without_spin_orbit_coupling_eV": 0.59, "spin_orbit_coupling_included": true, "bare_ionisation_energy_eV": 2.56, "bare_electron_affinity_eV": 1.77}, "fit": "1 cell of Sr₂Si(100) on 2 of Zr₃GeO₈(001), with [010] along [100], in 50.2 Å² and 132 atoms; the film is strained by +4.8% and −2.2% in the plane and −1.1% along its normal", "values": {"valence_offset_eV": 4.84, "conduction_offset_eV": -0.08, "work_of_separation_J_per_m2": 1.01, "shortest_distance_across_A": 2.39, "interface_dipole_eV": -1.42, "alignment": "between types I and II, as the two conduction edges are nearly level"}, "standard_errors": {}, "definitions": {"valence_offset_eV": "The film's valence edge less the substrate's.", "conduction_offset_eV": "The film's conduction edge less the substrate's.", "work_of_separation_J_per_m2": "The energy to part the interface into two relaxed slabs, with the film still strained.", "shortest_distance_across_A": "The shortest distance between an atom of the substrate and one of the film.", "interface_dipole_eV": "How far joining raises the film's levels against the substrate's, from where a common vacuum level puts them."}, "search": ["the learned potential PET-MAD, with D3's dispersion, relaxed 32 placings of 2 pairs of endings, and has a work of separation of 1.29 J/m² for this one", "Zr₃GeO₈ ends, before relaxing and in one cell of its face, in O₂, Zr₂ at 1.0 Å, O₂ at 1.9 Å, O₂ at 2.6 Å", "Sr₂Si ends, before relaxing and in one cell of its face, in Sr, Sr at 1.1 Å, Si₂ at 1.9 Å, Sr at 2.7 Å"], "other_endings": ["in the same DFT with Zr₃GeO₈ ending in O₂, ZrGe at 0.9 Å, O₂ at 1.9 Å, O₂ at 2.6 Å, which ranks 0.18 J/m² behind: valence offset +4.98 eV, conduction offset +0.05 eV, dipole −1.12 eV and work of separation 0.83 J/m², with a bare ionisation energy of 8.66 eV for Zr₃GeO₈ and Sr–O nearest across (its joined cell's furthest atom, of Sr, moved 0.63 Å)"], "bonding": "shortest distance across 2.39 Å (Sr–O, the film's atom first); contacts within 1.17 times their covalent radii and 0.7 Å of both atoms' shortest: Sr–O 8.0 per nm² at 2.39–2.57 Å, Si–Zr 2.0 per nm² at 2.94 Å", "structure": {"cell_A": [[5.009, 0.0, 0.0], [0.0, 10.018, 0.0], [0.0, 0.0, 60.48]], "symbols": "O O Zr Ge O O O O Zr Zr O O O O Zr Ge O O O O Zr Zr O O O O Zr Ge O O O O Zr Zr O O O O Zr Ge O O O O Zr Zr O O O O Zr Ge O O O O Zr Zr O O O O Zr Ge O O O O Zr Zr O O O O Zr Ge O O O O Zr Zr O O O O Zr Ge O O O O Zr Zr O O Sr Sr Si Si Sr Sr Sr Sr Si Si Sr Sr Sr Sr Si Si Sr Sr Sr Sr Si Si Sr Sr Sr Sr Si Si Sr Sr Sr Sr Si Si Sr Sr", "substrate_atoms": 96, "positions_from_the_learned_potential_A": [[3.66, 3.67, 7.55], [1.33, 1.34, 7.55], [5.0, 0.0, 8.49], [2.5, 2.51, 8.26], [3.58, 1.42, 9.22], [1.42, 3.58, 9.22], [0.96, 0.97, 10.16], [4.04, 4.04, 10.15], [5.01, 2.51, 11.05], [2.5, 0.0, 11.05], [3.48, 1.53, 11.98], [1.53, 3.48, 11.97], [1.07, 1.07, 12.74], [3.94, 3.94, 12.74], [2.5, 2.5, 13.67], [0.0, 0.0, 13.67], [1.07, 3.94, 14.61], [3.94, 1.07, 14.61], [3.49, 3.49, 15.34], [1.52, 1.52, 15.34], [2.5, 0.0, 16.29], [0.0, 2.5, 16.29], [0.99, 4.02, 17.24], [4.02, 0.99, 17.24], [3.57, 3.57, 17.96], [1.44, 1.44, 17.96], [0.0, 0.0, 18.9], [2.5, 2.5, 18.9], [3.57, 1.44, 19.84], [1.44, 3.57, 19.84], [0.99, 0.99, 20.56], [4.02, 4.02, 20.56], [0.0, 2.5, 21.52], [2.5, 0.0, 21.52], [3.5, 1.5, 22.53], [1.51, 3.51, 22.53], [1.08, 1.1, 23.28], [3.93, 3.9, 23.28], [2.51, 2.5, 24.13], [4.98, 0.01, 24.12], [1.11, 3.96, 25.13], [3.9, 1.04, 25.12], [3.52, 3.45, 25.97], [1.49, 1.55, 25.97], [2.5, 10.0, 26.68], [0.01, 2.52, 26.87], [1.12, 4.01, 27.8], [3.9, 1.0, 27.78], [3.66, 8.68, 7.55], [1.33, 6.35, 7.55], [5.0, 5.01, 8.49], [2.5, 7.51, 8.26], [3.58, 6.43, 9.22], [1.42, 8.59, 9.22], [0.96, 5.97, 10.16], [4.04, 9.05, 10.15], [5.01, 7.52, 11.05], [2.5, 5.01, 11.05], [3.48, 6.54, 11.98], [1.53, 8.49, 11.97], [1.07, 6.08, 12.74], [3.94, 8.95, 12.74], [2.5, 7.51, 13.67], [0.0, 5.01, 13.67], [1.07, 8.95, 14.61], [3.94, 6.08, 14.61], [3.49, 8.5, 15.34], [1.52, 6.53, 15.34], [2.5, 5.01, 16.29], [0.0, 7.51, 16.29], [0.99, 9.03, 17.24], [4.02, 5.99, 17.24], [3.57, 8.58, 17.96], [1.44, 6.44, 17.96], [0.0, 5.01, 18.9], [2.5, 7.51, 18.9], [3.57, 6.44, 19.84], [1.44, 8.58, 19.84], [0.99, 5.99, 20.56], [4.02, 9.03, 20.56], [0.0, 7.51, 21.52], [2.5, 5.01, 21.52], [3.51, 6.5, 22.52], [1.51, 8.51, 22.51], [1.09, 6.09, 23.24], [3.93, 8.93, 23.23], [2.51, 7.51, 24.08], [0.04, 4.98, 24.12], [1.05, 8.97, 25.09], [3.98, 6.05, 25.1], [3.47, 8.48, 25.84], [1.56, 6.54, 25.85], [2.53, 5.02, 26.71], [0.0, 7.5, 26.62], [1.09, 8.88, 27.72], [3.94, 6.14, 27.76], [2.49, 3.57, 52.93], [2.49, 7.54, 52.4], [5.0, 5.37, 51.66], [2.5, 0.43, 51.26], [5.01, 2.09, 50.61], [5.0, 8.33, 49.6], [2.5, 4.81, 49.29], [2.5, 0.81, 48.1], [5.0, 2.63, 47.4], [2.5, 7.64, 47.39], [5.0, 5.83, 46.63], [5.0, 9.84, 45.54], [2.5, 3.34, 45.26], [2.49, 7.34, 44.17], [5.0, 5.53, 43.4], [2.5, 0.52, 43.4], [5.0, 2.33, 42.63], [5.0, 8.34, 41.54], [2.5, 4.82, 41.26], [2.5, 0.82, 40.17], [5.0, 2.63, 39.4], [2.5, 7.64, 39.39], [5.0, 5.83, 38.63], [5.0, 9.84, 37.54], [2.5, 3.34, 37.26], [2.49, 7.34, 36.17], [5.0, 5.53, 35.4], [2.5, 0.52, 35.4], [5.0, 2.34, 34.64], [5.0, 8.16, 33.37], [2.52, 4.88, 33.04], [2.49, 0.93, 32.22], [4.99, 2.66, 31.5], [2.5, 7.72, 31.31], [0.03, 5.43, 29.93], [4.97, 9.69, 29.76]], "relaxed_positions_A": [[3.66, 3.67, 7.55], [1.33, 1.34, 7.55], [5.0, 0.0, 8.49], [2.5, 2.51, 8.26], [3.58, 1.42, 9.22], [1.42, 3.58, 9.22], [0.96, 0.97, 10.16], [4.04, 4.04, 10.15], [5.01, 2.51, 11.05], [2.5, 0.0, 11.05], [3.48, 1.53, 11.98], [1.53, 3.48, 11.97], [1.07, 1.07, 12.74], [3.94, 3.94, 12.74], [2.5, 2.5, 13.67], [0.0, 0.0, 13.67], [1.07, 3.94, 14.61], [3.94, 1.07, 14.61], [3.49, 3.49, 15.34], [1.52, 1.52, 15.34], [2.5, 0.0, 16.29], [0.0, 2.5, 16.29], [0.99, 4.02, 17.24], [4.02, 0.99, 17.24], [3.57, 3.57, 17.96], [1.44, 1.44, 17.96], [0.0, 0.0, 18.9], [2.5, 2.5, 18.9], [3.57, 1.44, 19.84], [1.44, 3.57, 19.84], [0.99, 0.99, 20.56], [4.02, 4.02, 20.56], [0.0, 2.5, 21.52], [2.5, 0.0, 21.52], [3.46, 1.52, 22.45], [1.55, 3.49, 22.46], [1.0, 1.16, 23.31], [4.02, 3.83, 23.32], [2.51, 2.5, 24.23], [4.91, 0.03, 24.12], [1.37, 4.07, 25.01], [3.66, 0.93, 24.99], [3.67, 3.38, 26.23], [1.35, 1.63, 26.2], [2.42, 10.0, 26.66], [0.02, 2.52, 27.51], [1.15, 4.29, 27.8], [3.85, 0.75, 27.77], [3.66, 8.68, 7.55], [1.33, 6.35, 7.55], [5.0, 5.01, 8.49], [2.5, 7.51, 8.26], [3.58, 6.43, 9.22], [1.42, 8.59, 9.22], [0.96, 5.97, 10.16], [4.04, 9.05, 10.15], [5.01, 7.52, 11.05], [2.5, 5.01, 11.05], [3.48, 6.54, 11.98], [1.53, 8.49, 11.97], [1.07, 6.08, 12.74], [3.94, 8.95, 12.74], [2.5, 7.51, 13.67], [0.0, 5.01, 13.67], [1.07, 8.95, 14.61], [3.94, 6.08, 14.61], [3.49, 8.5, 15.34], [1.52, 6.53, 15.34], [2.5, 5.01, 16.29], [0.0, 7.51, 16.29], [0.99, 9.03, 17.24], [4.02, 5.99, 17.24], [3.57, 8.58, 17.96], [1.44, 6.44, 17.96], [0.0, 5.01, 18.9], [2.5, 7.51, 18.9], [3.57, 6.44, 19.84], [1.44, 8.58, 19.84], [0.99, 5.99, 20.56], [4.02, 9.03, 20.56], [0.0, 7.51, 21.52], [2.5, 5.01, 21.52], [3.51, 6.5, 22.47], [1.52, 8.51, 22.46], [1.07, 6.09, 23.15], [3.95, 8.92, 23.14], [2.51, 7.51, 24.08], [0.12, 4.96, 24.13], [1.02, 8.99, 25.0], [4.02, 6.01, 25.02], [3.45, 8.46, 25.74], [1.6, 6.54, 25.74], [2.61, 5.02, 26.7], [0.01, 7.48, 26.52], [1.09, 8.76, 27.63], [3.96, 6.25, 27.7], [2.47, 3.66, 52.4], [2.46, 7.63, 51.87], [4.97, 5.46, 51.13], [2.48, 0.51, 50.73], [4.98, 2.17, 50.08], [4.98, 8.42, 49.07], [2.47, 4.9, 48.75], [2.47, 0.9, 47.57], [4.97, 2.72, 46.87], [2.47, 7.72, 46.86], [4.97, 5.92, 46.09], [4.98, 9.92, 45.0], [2.47, 3.42, 44.73], [2.47, 7.42, 43.64], [4.97, 5.61, 42.87], [2.47, 0.61, 42.86], [4.97, 2.41, 42.1], [4.97, 8.43, 41.0], [2.47, 4.91, 40.73], [2.47, 0.91, 39.64], [4.97, 2.72, 38.87], [2.47, 7.72, 38.86], [4.97, 5.92, 38.1], [4.98, 9.92, 37.01], [2.47, 3.42, 36.73], [2.47, 7.42, 35.64], [4.97, 5.61, 34.87], [2.47, 0.61, 34.87], [4.98, 2.43, 34.0], [4.96, 8.33, 33.09], [2.49, 5.08, 32.72], [2.44, 0.99, 31.6], [5.01, 2.51, 30.46], [2.44, 7.75, 31.09], [0.13, 5.57, 29.78], [4.86, 9.38, 29.58]], "largest_force_eV_per_A": 0.05}, "run_times": ["structure search with the learned potential PET-MAD and D3 (132 atoms): 537 s on 16 vCPUs (AMD EPYC).", "r²SCAN+rVV10 potentials and edges of a bulk crystal in our DFT code, 2 runs (12 atoms): 6 to 9 s each on 16 vCPUs (AMD EPYC, Intel Xeon).", "HSE06 band edges of a bulk crystal in our DFT code, 2 runs (12 atoms): 10 to 13 s each on 16 vCPUs (AMD EPYC).", "r²SCAN+rVV10 relaxation of a slab in our DFT code, 5 runs (36 to 132 atoms): 55 to 895 s each on 16 vCPUs (AMD EPYC, Intel Xeon).", "r²SCAN+rVV10 single point of a slab in our DFT code, 5 runs (36 to 132 atoms): 21 to 210 s each on 16 vCPUs (AMD EPYC, Intel Xeon)."]}